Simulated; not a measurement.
{"material": "Pnma Mg₂SiO₄(010) on F-43m BAs(110)", "family": "junctions of semiconductors and insulators", "design": {"substrate": "BAs", "film": "Mg2SiO4", "fit": 1}, "method": "One abrupt interface between two stoichiometric slabs in vacuum, at 0 K, with the film strained to the substrate. Indices are on the axes of each space group's standard setting. Each crystal was relaxed beforehand in r²SCAN+rVV10 in VASP. The learned potential PET-MAD ranked its faces and endings, and with D3 chose the arrangement, and but for magnetic metals and some other magnets set the film's thinning and inner displacements and each slab's far face, which DFT holds as they are. r²SCAN+rVV10 in our DFT code (PAW, 480 eV, dipole correction) relaxed up to 6 Å on each side of the interface, and the same atoms of each slab alone, for up to three pairs of endings. The values are those of the pair with the highest work of separation less the cost of its two cuts, which is the potential's less what the bare slabs gain in DFT. Band edges are those of the unstrained bulk crystals in HSE06, plus any spin–orbit shift from r²SCAN in VASP, lined up by the atoms' potentials in each slab's middle, and followed to the interface along any field there.", "check_against_measurements": {"summary": "The valence offsets were compared with published measurements on 103 pairs, whatever face was measured, and the conduction offsets on 40, many of them derived from measured gaps. They were 0.91 and 0.93 eV off (root mean square). Half of the valence offsets were within 0.38 eV, but 19 missed by over 1 eV, and the worst by 3.9 eV. Sorted afterwards, those with a face that is said to be made neutral by a partly filled plane, or with a warning of a field, did no better than predicting no change, and those with a gap of over 6 eV were about 1.2 eV off. The work and the dipole are unchecked. About a fifth of the library was added after this comparison: most of its magnets, ordered alloys and semimetals, every crystal of over 24 atoms, and those with Pr, Nd or a noble gas.", "properties": {"valence offset": {"bar": "missed, with a mean error in a change of 0.92 eV, against a bar of 0.35 and 1.76 for predicting no change", "least_change_taken_as_resolved": "0.95 eV"}, "conduction offset": {"bar": "missed, with a mean error in a change of 0.70 eV, against a bar of 0.35 and 1.42 for predicting no change", "least_change_taken_as_resolved": "0.95 eV"}}}, "known_limit": "Our DFT code often warns that a k-mesh, which is shifted off Γ, lacks the crystal's symmetry. For 107 bulk crystals with that warning, the HSE06 gaps were within 0.1 eV of VASP's. Its effect on the slabs is untested.", "warnings": ["Only those faces of Mg₂SiO₄ that have small cells were tried, so it may have one of lower energy.", "Nothing tests how far the two crystals would react in time, or whether this interface could be grown. Other faces, endings or oxygen contents can give very different values."], "caution": "Some of these results are doubtful; see the notes after them.", "substrate": {"formula": "BAs", "space_group": "F-43m", "lattice_lengths_A": [4.78, 4.78, 4.78], "face": "(110)", "cells_in_the_ending": 1, "outer_planes_before_relaxing": "BAs, BAs at 1.7 Å", "on_the_relaxed_bare_face": "each element's outermost atom lies at a depth of 0.0 Å for As and 0.5 Å for B", "hse06_gap_eV": 1.75, "r2scan_rvv10_gap_without_spin_orbit_coupling_eV": 1.34, "spin_orbit_coupling_included": true, "bare_ionisation_energy_eV": 5.45, "bare_electron_affinity_eV": 3.7}, "film": {"formula": "Mg2SiO4", "space_group": "Pnma", "lattice_lengths_A": [10.116, 5.941, 4.739], "face": "(010)", "cells_in_the_ending": 1, "outer_planes_before_relaxing": "MgO₂, Mg₂Si₂O₄ at 1.5 Å, Mg₂O₂ at 2.9 Å (the cut goes through a plane of Mg₂O₄, and leaves it partly filled, with MgO₂)", "on_the_relaxed_bare_face": "each element's outermost atom lies at a depth of 0.0 Å for O, 0.2 Å for Mg and 1.3 Å for Si", "note": "The lattice lengths are the unstrained crystal's, and the bare levels the strained film's.", "hse06_gap_eV": 6.78, "r2scan_rvv10_gap_without_spin_orbit_coupling_eV": 5.67, "spin_orbit_coupling_included": false, "bare_ionisation_energy_eV": 7.8, "bare_electron_affinity_eV": 1.02}, "fit": "1 cell of Mg₂SiO₄(010) on 3 of BAs(110), with [001] along [001], in 48.5 Å² and 182 atoms; the film is strained by +0.9% and +0.2% in the plane and −0.2% along its normal", "values": {"valence_offset_eV": -3.99, "conduction_offset_eV": 1.04, "work_of_separation_J_per_m2": 1.36, "shortest_distance_across_A": 1.45, "interface_dipole_eV": -1.64, "alignment": "straddling (type I), with the lower conduction edge in BAs and the higher valence edge in BAs"}, "standard_errors": {}, "definitions": {"valence_offset_eV": "The film's valence edge less the substrate's.", "conduction_offset_eV": "The film's conduction edge less the substrate's.", "work_of_separation_J_per_m2": "The energy to part the interface into two relaxed slabs, with the film still strained.", "shortest_distance_across_A": "The shortest distance between an atom of the substrate and one of the film.", "interface_dipole_eV": "How far joining raises the film's levels against the substrate's, from where a common vacuum level puts them."}, "search": ["the learned potential PET-MAD, with D3's dispersion, relaxed 32 placings, and has a work of separation of 1.43 J/m² for this one", "BAs ends, before relaxing and in one cell of its face, in BAs, BAs at 1.7 Å", "Mg₂SiO₄ ends, before relaxing and in one cell of its face, in MgO₂, Mg₂Si₂O₄ at 1.5 Å, Mg₂O₂ at 2.9 Å (the cut goes through a plane of Mg₂O₄, and leaves it partly filled, with MgO₂)"], "other_endings": [], "bonding": "shortest distance across 1.45 Å (O–B, the film's atom first); contacts within 1.17 times their covalent radii and 0.7 Å of both atoms' shortest: O–B 4.1 per nm² at 1.45–1.54 Å, Mg–As 6.2 per nm² at 2.48–2.92 Å", "structure": {"cell_A": [[0.0, 4.78, 0.0], [-10.141, 0.0, 0.0], [0.0, 0.0, 57.6]], "symbols": "B As B As B As B As B As B As B As B As B As B As B As B As B As B As B As B As B As B As B As B As B As B As B As B As B As B As B As B As B As B As B As B As B As B As B As B As B As B As B As B As B As B As Mg O O Mg Mg Si Si O O O O O O Mg Mg O O Mg Mg Si Si O O O O O O Mg Mg O O Mg Mg Si Si O O O O O O Mg Mg O O Mg Mg Si Si O O O O O O Mg Mg O O Mg Mg Si Si O O O O O O Mg Mg O O Mg Mg Si Si O O O O O O Mg Mg O O Mg Mg Si Si O O O O O O Mg", "substrate_atoms": 84, "positions_from_the_learned_potential_A": [[-5.07, 2.12, 7.34], [-6.76, 1.12, 6.81], [-6.76, 4.78, 8.64], [-5.07, 3.61, 8.66], [-5.07, 2.38, 10.36], [-6.76, 1.19, 10.34], [-6.76, 0.0, 12.03], [-5.07, 3.59, 12.03], [-5.07, 2.39, 13.72], [-6.76, 1.2, 13.72], [-6.76, 0.0, 15.41], [-5.07, 3.59, 15.41], [-5.07, 2.39, 17.1], [-6.76, 1.2, 17.1], [-6.76, 4.78, 18.8], [-5.07, 3.59, 18.8], [-5.07, 2.39, 20.49], [-6.76, 1.2, 20.49], [-6.76, 0.0, 22.18], [-5.07, 3.59, 22.18], [-5.07, 2.39, 23.87], [-6.76, 1.2, 23.87], [-6.75, 4.73, 25.49], [-5.04, 3.59, 25.54], [-5.04, 2.36, 27.2], [-6.75, 1.24, 27.09], [-6.78, 4.57, 28.43], [-5.18, 3.5, 28.91], [-1.69, 2.12, 7.34], [-3.38, 1.12, 6.81], [-3.38, 4.78, 8.64], [-1.69, 3.61, 8.66], [-1.69, 2.38, 10.36], [-3.38, 1.19, 10.34], [-3.38, 0.0, 12.03], [-1.69, 3.59, 12.03], [-1.69, 2.39, 13.72], [-3.38, 1.2, 13.72], [-3.38, 0.0, 15.41], [-1.69, 3.59, 15.41], [-1.69, 2.39, 17.1], [-3.38, 1.2, 17.1], [-3.38, 4.78, 18.8], [-1.69, 3.59, 18.8], [-1.69, 2.39, 20.49], [-3.38, 1.2, 20.49], [-3.38, 0.0, 22.18], [-1.69, 3.59, 22.18], [-1.69, 2.39, 23.87], [-3.38, 1.2, 23.87], [-3.35, 0.02, 25.6], [-1.7, 3.57, 25.61], [-1.69, 2.45, 27.4], [-3.36, 1.18, 27.34], [-3.49, 4.78, 29.12], [-1.66, 3.58, 29.21], [-8.45, 2.12, 7.34], [-0.0, 1.12, 6.81], [-0.0, 4.78, 8.64], [-8.45, 3.61, 8.66], [-8.45, 2.38, 10.36], [-10.14, 1.19, 10.34], [0.0, 0.0, 12.03], [-8.45, 3.59, 12.03], [-8.45, 2.39, 13.72], [0.0, 1.2, 13.72], [0.0, 0.0, 15.41], [-8.45, 3.59, 15.41], [-8.45, 2.39, 17.1], [0.0, 1.2, 17.1], [0.0, 4.78, 18.8], [-8.45, 3.59, 18.8], [-8.45, 2.39, 20.49], [0.0, 1.2, 20.49], [0.0, 0.0, 22.18], [-8.45, 3.59, 22.18], [-8.45, 2.39, 23.87], [0.0, 1.2, 23.87], [-0.03, 0.01, 25.6], [-8.48, 3.6, 25.49], [-8.48, 2.33, 27.06], [-0.02, 1.2, 27.33], [-10.04, 4.72, 29.06], [-8.42, 3.52, 28.67], [-7.01, 1.55, 50.63], [-4.95, 1.3, 50.46], [-8.88, 0.53, 50.79], [-5.2, 4.35, 49.05], [-0.27, 1.71, 49.37], [-3.65, 1.69, 49.51], [-8.48, 4.48, 49.46], [-6.99, 0.32, 49.14], [-2.13, 1.08, 49.66], [-3.59, 3.29, 49.38], [-8.39, 2.85, 49.52], [-9.33, 0.41, 48.22], [-4.08, 0.89, 48.08], [-2.45, 4.36, 48.14], [-7.66, 1.79, 47.86], [-5.95, 3.11, 47.68], [-0.83, 2.91, 47.78], [-9.9, 4.27, 46.45], [-4.75, 1.85, 46.45], [-1.58, 2.23, 46.48], [-6.68, 3.87, 46.43], [-8.18, 3.16, 46.45], [-3.05, 2.96, 46.46], [-1.57, 0.6, 46.49], [-6.71, 0.7, 46.41], [-0.87, 2.92, 45.15], [-5.96, 3.17, 45.14], [-7.6, 1.84, 44.96], [-2.53, 4.24, 44.96], [-4.19, 0.77, 44.78], [-9.25, 0.52, 44.78], [-5.34, 4.2, 43.48], [-0.27, 1.89, 43.48], [-3.49, 1.5, 43.48], [-8.55, 4.58, 43.48], [-7.06, 0.52, 43.48], [-1.99, 0.8, 43.48], [-3.45, 3.11, 43.48], [-8.55, 2.97, 43.48], [-9.25, 0.52, 42.18], [-4.2, 0.77, 42.19], [-2.53, 4.23, 42.0], [-7.61, 1.85, 42.0], [-5.96, 3.17, 41.82], [-0.87, 2.92, 41.81], [-9.87, 4.27, 40.52], [-4.8, 1.8, 40.52], [-1.58, 2.19, 40.52], [-6.66, 3.89, 40.52], [-8.15, 3.17, 40.52], [-3.08, 2.89, 40.52], [-1.62, 0.58, 40.52], [-6.66, 0.72, 40.52], [-0.87, 2.92, 39.22], [-5.96, 3.17, 39.21], [-7.6, 1.84, 39.03], [-2.53, 4.24, 39.03], [-4.19, 0.77, 38.85], [-9.25, 0.52, 38.85], [-5.34, 4.2, 37.55], [-0.27, 1.89, 37.55], [-3.49, 1.5, 37.55], [-8.55, 4.58, 37.55], [-7.06, 0.52, 37.55], [-1.99, 0.8, 37.55], [-3.45, 3.11, 37.55], [-8.55, 2.97, 37.55], [-9.25, 0.52, 36.25], [-4.2, 0.77, 36.26], [-2.53, 4.23, 36.07], [-7.61, 1.85, 36.07], [-5.96, 3.17, 35.89], [-0.87, 2.92, 35.88], [-9.89, 4.28, 34.59], [-4.77, 1.79, 34.53], [-1.58, 2.19, 34.59], [-6.68, 3.88, 34.6], [-8.17, 3.17, 34.6], [-3.07, 2.9, 34.58], [-1.59, 0.58, 34.6], [-6.68, 0.72, 34.56], [-0.83, 2.95, 33.33], [-6.0, 3.15, 33.3], [-7.64, 1.85, 33.1], [-2.48, 4.2, 33.0], [-4.2, 0.74, 32.84], [-9.22, 0.55, 32.9], [-5.23, 4.18, 31.76], [-0.27, 1.93, 31.69], [-3.36, 1.49, 31.61], [-8.61, 4.57, 31.58], [-7.08, 0.46, 31.5], [-1.88, 0.89, 31.78], [-3.58, 3.06, 31.73], [-8.58, 2.97, 31.65], [-9.54, 0.52, 30.37], [-3.99, 0.76, 30.26], [-7.11, 1.79, 30.04]], "relaxed_positions_A": [[-5.07, 2.12, 7.34], [-6.76, 1.12, 6.81], [-6.76, 4.78, 8.64], [-5.07, 3.61, 8.66], [-5.07, 2.38, 10.36], [-6.76, 1.19, 10.34], [-6.76, 0.0, 12.03], [-5.07, 3.59, 12.03], [-5.07, 2.39, 13.72], [-6.76, 1.2, 13.72], [-6.76, 0.0, 15.41], [-5.07, 3.59, 15.41], [-5.07, 2.39, 17.1], [-6.76, 1.2, 17.1], [-6.76, 4.78, 18.8], [-5.07, 3.59, 18.8], [-5.07, 2.39, 20.49], [-6.76, 1.2, 20.49], [-6.76, 0.0, 22.18], [-5.07, 3.59, 22.18], [-5.07, 2.39, 23.87], [-6.76, 1.2, 23.87], [-6.75, 4.71, 25.49], [-5.03, 3.59, 25.55], [-5.05, 2.36, 27.2], [-6.75, 1.24, 27.1], [-6.76, 4.54, 28.39], [-5.18, 3.47, 28.98], [-1.69, 2.12, 7.34], [-3.38, 1.12, 6.81], [-3.38, 4.78, 8.64], [-1.69, 3.61, 8.66], [-1.69, 2.38, 10.36], [-3.38, 1.19, 10.34], [-3.38, 0.0, 12.03], [-1.69, 3.59, 12.03], [-1.69, 2.39, 13.72], [-3.38, 1.2, 13.72], [-3.38, 0.0, 15.41], [-1.69, 3.59, 15.41], [-1.69, 2.39, 17.1], [-3.38, 1.2, 17.1], [-3.38, 4.78, 18.8], [-1.69, 3.59, 18.8], [-1.69, 2.39, 20.49], [-3.38, 1.2, 20.49], [-3.38, 0.0, 22.18], [-1.69, 3.59, 22.18], [-1.69, 2.39, 23.87], [-3.38, 1.2, 23.87], [-3.36, 0.03, 25.6], [-1.7, 3.57, 25.61], [-1.69, 2.46, 27.41], [-3.36, 1.18, 27.36], [-3.49, 4.78, 29.16], [-1.64, 3.58, 29.25], [-8.45, 2.12, 7.34], [-0.0, 1.12, 6.81], [-0.0, 4.78, 8.64], [-8.45, 3.61, 8.66], [-8.45, 2.38, 10.36], [-10.14, 1.19, 10.34], [0.0, 0.0, 12.03], [-8.45, 3.59, 12.03], [-8.45, 2.39, 13.72], [0.0, 1.2, 13.72], [0.0, 0.0, 15.41], [-8.45, 3.59, 15.41], [-8.45, 2.39, 17.1], [0.0, 1.2, 17.1], [0.0, 4.78, 18.8], [-8.45, 3.59, 18.8], [-8.45, 2.39, 20.49], [0.0, 1.2, 20.49], [0.0, 0.0, 22.18], [-8.45, 3.59, 22.18], [-8.45, 2.39, 23.87], [0.0, 1.2, 23.87], [-0.04, 0.01, 25.59], [-8.48, 3.6, 25.49], [-8.48, 2.33, 27.04], [-0.03, 1.2, 27.33], [-10.03, 4.75, 29.06], [-8.44, 3.52, 28.66], [-6.99, 1.56, 50.68], [-4.93, 1.3, 50.51], [-8.85, 0.53, 50.83], [-5.17, 4.36, 49.1], [-0.25, 1.71, 49.42], [-3.63, 1.7, 49.56], [-8.46, 4.49, 49.51], [-6.97, 0.32, 49.19], [-2.11, 1.08, 49.71], [-3.57, 3.29, 49.43], [-8.37, 2.86, 49.57], [-9.31, 0.41, 48.26], [-4.06, 0.89, 48.13], [-2.43, 4.36, 48.19], [-7.64, 1.79, 47.91], [-5.93, 3.11, 47.73], [-0.81, 2.91, 47.82], [-9.88, 4.27, 46.5], [-4.73, 1.85, 46.5], [-1.56, 2.23, 46.53], [-6.65, 3.87, 46.47], [-8.15, 3.16, 46.5], [-3.03, 2.96, 46.51], [-1.55, 0.61, 46.54], [-6.68, 0.71, 46.46], [-0.85, 2.92, 45.2], [-5.94, 3.18, 45.19], [-7.58, 1.85, 45.01], [-2.51, 4.24, 45.01], [-4.17, 0.78, 44.83], [-9.23, 0.52, 44.83], [-5.31, 4.2, 43.53], [-0.24, 1.89, 43.53], [-3.47, 1.5, 43.53], [-8.53, 4.59, 43.53], [-7.03, 0.53, 43.53], [-1.97, 0.8, 43.53], [-3.43, 3.11, 43.53], [-8.52, 2.97, 43.53], [-9.23, 0.52, 42.23], [-4.17, 0.78, 42.23], [-2.51, 4.24, 42.05], [-7.58, 1.85, 42.05], [-5.94, 3.18, 41.86], [-0.85, 2.92, 41.86], [-9.85, 4.27, 40.56], [-4.78, 1.81, 40.57], [-1.55, 2.2, 40.56], [-6.63, 3.89, 40.56], [-8.13, 3.17, 40.56], [-3.05, 2.9, 40.57], [-1.59, 0.58, 40.56], [-6.64, 0.73, 40.56], [-0.85, 2.92, 39.27], [-5.94, 3.18, 39.26], [-7.58, 1.85, 39.08], [-2.51, 4.24, 39.08], [-4.17, 0.78, 38.9], [-9.23, 0.52, 38.9], [-5.31, 4.2, 37.6], [-0.24, 1.89, 37.6], [-3.47, 1.5, 37.6], [-8.53, 4.59, 37.6], [-7.03, 0.53, 37.6], [-1.97, 0.8, 37.6], [-3.43, 3.11, 37.6], [-8.52, 2.97, 37.6], [-9.23, 0.52, 36.3], [-4.17, 0.78, 36.3], [-2.51, 4.24, 36.12], [-7.58, 1.85, 36.12], [-5.94, 3.18, 35.94], [-0.85, 2.92, 35.93], [-9.87, 4.28, 34.65], [-4.74, 1.79, 34.58], [-1.55, 2.2, 34.63], [-6.65, 3.88, 34.65], [-8.15, 3.17, 34.65], [-3.04, 2.9, 34.62], [-1.57, 0.58, 34.64], [-6.66, 0.72, 34.6], [-0.8, 2.95, 33.37], [-5.98, 3.15, 33.33], [-7.62, 1.84, 33.18], [-2.46, 4.21, 33.05], [-4.18, 0.75, 32.88], [-9.19, 0.54, 32.93], [-5.2, 4.19, 31.81], [-0.27, 1.94, 31.72], [-3.34, 1.5, 31.64], [-8.58, 4.59, 31.61], [-7.06, 0.47, 31.5], [-1.87, 0.89, 31.82], [-3.55, 3.07, 31.76], [-8.52, 2.97, 31.67], [-9.49, 0.54, 30.38], [-3.96, 0.78, 30.29], [-7.31, 1.95, 30.23]], "largest_force_eV_per_A": 0.076}, "notes_on_the_results": {"warnings": ["Mg₂SiO₄'s bare levels, and so the dipole, are those of its partly filled plane, and may be far from a real surface's. So may the line-up, where the crystals hardly bond."]}, "run_times": ["structure search with the learned potential PET-MAD and D3 (182 atoms): 370 s on 16 vCPUs (Intel Xeon).", "r²SCAN+rVV10 potentials and edges of a bulk crystal in our DFT code, 2 runs (2 to 28 atoms): 4 to 7 s each on 16 vCPUs (AMD EPYC, Intel Xeon).", "HSE06 band edges of a bulk crystal in our DFT code, 2 runs (2 to 28 atoms): 8 to 14 s each on 16 vCPUs (Intel Xeon).", "r²SCAN+rVV10 relaxation of a slab in our DFT code, 3 runs (84 to 182 atoms): 55 to 351 s each on 16 vCPUs (AMD EPYC, Intel Xeon).", "r²SCAN+rVV10 single point of a slab in our DFT code, 3 runs (84 to 182 atoms): 32 to 372 s each on 16 vCPUs (AMD EPYC, Intel Xeon)."]}